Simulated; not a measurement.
{"formula": "ZrMn2Ga5", "space_group": "I4/mmm", "property": "plasma frequency and Fermi velocity", "method": {"name": "r²SCAN", "program": "The DFT code and BoltzTraP2 26.3.1", "known_error": "In our tests on 28 metals, its plasma frequencies missed the measured ones by 13% in the median and were mostly too high, most of all in the magnets Fe and FeSn, at 1.7 and 2.6 times the measured."}, "notes": ["BoltzTraP2 interpolated the bands from 161 irreducible k-points. The sums over the Fermi surface are at 300 K, without spin–orbit coupling. The plasma frequency is Drude's, unscreened. All electrons are taken to have one mean free path λ, which isn't calculated. Correlations that make electrons heavier are left out.", "These are the figures of the magnetic order that is given, and can change much with that order.", "The remaining notes are on the crystal's structure and ground state.", "r²SCAN can give a metal moments that are too large, or that the real one lacks, and can choose the wrong order."], "structure": {"cell": {"a": 3.962, "c": 15.765}, "sites": [["Zr", "2a", 0, 0, 0], ["Mn", "4e", 0, 0, 0.2419], ["Ga", "2b", 0, 0, 0.5], ["Ga", "8g", 0, 0.5, 0.1375]], "relaxed_in": "r²SCAN", "starting_structure": "a guess, made by putting other elements into a known structure and scaling its cell"}, "values": {"plasma_frequency_eV": 3.78, "rms_fermi_velocity_1e5_m_per_s": 5.17, "resistivity_times_mean_free_path_1e-16_ohm_m2": 20.3, "lowest_plasma_frequency_eV": 2.79, "highest_plasma_frequency_eV": 4.19, "resistivity_times_mean_free_path_along_best_axis_1e-16_ohm_m2": 17.7, "resistivity_times_mean_free_path_along_worst_axis_1e-16_ohm_m2": 28.8, "spin_polarisation_of_current_percent": 10}, "ground_state": {"method": "r²SCAN", "program": "dft", "energy_above_hull_meV_per_atom": 5, "magnetic_order": "ferromagnetic"}, "notes_on_the_results": {"notes": ["The plasma frequency is 4.19 eV in the ab plane and 2.79 along c, with a root mean square of 3.78.", "The resistivity times λ is 17.7 × 10⁻¹⁶ Ω m² in the ab plane and 28.8 along c, with a harmonic mean of 20.3.", "The mean plasma frequency is 2.81 eV for the majority spin and 2.54 eV for the minority spin, which add in squares. In these sums the two spins have 0.12 and 0.20 states per eV and atom, with root-mean-square velocities of 6.23 and 4.40 × 10⁵ m/s. With one relaxation time, the current's spin polarisation is 10%, in favour of the majority spin."]}, "run_times": {"this_property": ["r²SCAN single point with band energies, 3 runs (8 atoms, 784 k-points, spin-polarised): from 12 s (bands at 65 k-points) to 18 s (bands at 161 k-points) on 16 vCPUs (AMD EPYC), summing to 44 s.", "BoltzTraP2, band interpolation and Boltzmann transport, 2 runs (8 atoms, 8 bands): 8 s (65 irreducible k-points) and 9 s (161 irreducible k-points) on 4 vCPUs (AMD EPYC).", "Together these used 13 vCPU-minutes."]}}